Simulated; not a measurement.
{"material": "P6/mmm YSi₂(11-20) on P6₃mc InN(10-10)", "family": "metals on semiconductors and insulators", "design": {"substrate": "InN", "film": "YSi2 P6/mmm", "fit": 1}, "method": "One abrupt interface between two stoichiometric slabs in vacuum, at 0 K, with the film strained to the substrate. Indices are on the axes of each space group's standard setting. Each crystal was relaxed beforehand in r²SCAN+rVV10 in VASP. The learned potential PET-MAD ranked its faces and endings, and with D3 chose the arrangement, and but for magnetic metals and some other magnets set the film's thinning and inner displacements and each slab's far face, which DFT holds as they are. r²SCAN+rVV10 in our DFT code (PAW, 480 eV, dipole correction) relaxed up to 6 Å on each side of the interface, and the same atoms of each slab alone, for up to three pairs of endings. The values are those of the pair with the highest work of separation less the cost of its two cuts, which is the potential's less what the bare slabs gain in DFT. Band edges are those of the unstrained bulk crystals in HSE06, plus any spin–orbit shift from r²SCAN in VASP, lined up by the atoms' potentials in each slab's middle, and followed to the interface along any field there.", "check_against_measurements": {"summary": "The barriers were compared with published measurements on 249 pairs, whatever face was measured and with a pair's two barriers related by its measured gap, and were 0.45 eV off for electrons and 0.53 for holes (root mean square), with the largest misses on wide gaps. Their differences between two substrates under one metal beat predicting none, though for electrons only narrowly without the gaps of over 5 eV, but those between two metals on one substrate didn't: they were 0.44 eV off against 0.38, though 70% of those measured at 0.2 eV or more had the right sign. The works were compared with those of 62 pairs, mostly from liquid drops on ceramics or glass and then raised by 28% (the median by which the solid metals' calculated surface energies exceed their liquids' measured surface tensions), and were 0.76 J/m² too high on average, most of all on nitrides, SiC and diamond, and their differences were worse than predicting none (1.04 against 0.54 J/m²). The dipole is unchecked. Where two metals' barriers were calculated to differ by 0.65 eV or more, the measured difference was typically a third of that, so a ranking of metals is the calculation's, and may not hold in real contacts. The 25 electron barriers that were calculated at 0.6 eV or less, with 1.5 eV or more for holes, were 0.5 eV too low on average. About a fifth of the library was added after this comparison: most of its magnets, ordered alloys and semimetals, every crystal of over 24 atoms, and those with Pr, Nd or a noble gas. Eleven electron barriers with those metals, seven of them Cr's, were then 0.77 eV off, or 0.43 without Cr on BN, which was 2.2 eV too low. Three more were stopped unfinished.", "properties": {"electron barrier": {"bar": "missed, with an error in a change of substrate of 0.63 eV, against a bar of 0.40 and 1.31 for predicting no change", "least_change_taken_as_resolved": "0.65 eV"}, "hole barrier": {"bar": "missed, with an error in a change of substrate of 0.80 eV, against a bar of 0.40 and 1.71 for predicting no change", "least_change_taken_as_resolved": "0.8 eV"}}, "failed": {"a barrier's change between two metals on one substrate": "an error of 0.44 eV, against a bar of 0.40 and 0.38 for predicting no change", "work of separation": "an error in a change of 1.04 J/m², against a bar of 0.45 and 0.54 for predicting no change"}}, "warnings": ["Nothing tests whether the two crystals would react, or whether this interface could be grown. Other faces, endings or oxygen contents can give very different values."], "caution": "Some of these results are doubtful; see the notes after them.", "substrate": {"formula": "InN", "space_group": "P6_3mc", "lattice_lengths_A": [3.54, 3.54, 5.723], "face": "(10-10)", "cells_in_the_ending": 1, "outer_planes_before_relaxing": "InN, InN at 1.0 Å", "hse06_gap_eV": 0.68, "r2scan_rvv10_gap_without_spin_orbit_coupling_eV": 0.04, "spin_orbit_coupling_included": true, "bare_ionisation_energy_eV": 5.89, "bare_electron_affinity_eV": 5.21}, "film": {"formula": "YSi2", "space_group": "P6/mmm", "lattice_lengths_A": [4.067, 4.067, 3.975], "face": "(11-20)", "cells_in_the_ending": 1, "outer_planes_before_relaxing": "YSi₂, YSi₂ at 2.0 Å", "note": "The lattice lengths are the unstrained crystal's, and the bare levels the strained film's.", "bare_work_function_eV": 3.7}, "fit": "3 cells of YSi₂(11-20) on 4 of InN(10-10), with [1-100] along [1-210], in 81.0 Å² and 182 atoms; the film is strained by +0.5% and −4.0% in the plane and +1.2% along its normal", "values": {"electron_barrier_eV": -0.73, "hole_barrier_eV": 1.41, "work_of_separation_J_per_m2": 1.7, "shortest_distance_across_A": 1.76, "interface_dipole_eV": -0.78}, "standard_errors": {"electron_barrier_eV": 0.73, "hole_barrier_eV": 0.73, "interface_dipole_eV": 0.73}, "definitions": {"electron_barrier_eV": "The substrate's conduction edge less the Fermi level.", "hole_barrier_eV": "The Fermi level less the substrate's valence edge.", "work_of_separation_J_per_m2": "The energy to part the interface into two relaxed slabs, with the film still strained.", "shortest_distance_across_A": "The shortest distance between an atom of the substrate and one of the film.", "interface_dipole_eV": "How far joining raises the film's levels against the substrate's, from where a common vacuum level puts them.", "standard_errors": "Rough allowances for tied endings, a field in a slab, charge in r²SCAN's bands or a semimetal's gap on the k-mesh. They aren't statistical, and leave out the method's own error."}, "search": ["the learned potential PET-MAD, with D3's dispersion, relaxed 32 placings, and has a work of separation of 1.83 J/m² for this one", "InN ends, before relaxing and in one cell of its face, in InN, InN at 1.0 Å", "YSi₂ ends, before relaxing and in one cell of its face, in YSi₂, YSi₂ at 2.0 Å"], "other_endings": [], "bonding": "shortest distance across 1.76 Å (Si–N, the film's atom first); contacts within 1.17 times their covalent radii and 0.7 Å of both atoms' shortest: Si–N 2.5 per nm² at 1.76–1.79 Å, Y–N 2.5 per nm² at 2.35–2.36 Å, Si–In 2.5 per nm² at 2.60–2.93 Å, Y–In 1.2 per nm² at 3.07 Å", "structure": {"cell_A": [[7.081, 0.0, 0.0], [0.0, 11.446, 0.0], [0.0, 0.0, 50.4]], "symbols": "In N In N In N In N In N In N In N In N In N In N In N In N In N In N In N In N In N In N In N In N In N In N In N In N In N In N In N In N In N In N In N In N In N In N In N In N In N In N In N In N In N In N In N In N In N In N In N In N In N In N In N In N In N In N In N In N In N In N In N In N In N In N In N In N Y Si Si Y Si Si Y Si Si Y Si Si Y Si Si Y Si Si Y Si Si Y Si Si Y Si Si Y Si Si Y Si Si Y Si Si Y Si Si Y Si Si Y Si Si Y Si Si Y Si Si Y Si Si", "substrate_atoms": 128, "positions_from_the_learned_potential_A": [[1.77, 11.27, 7.92], [1.77, 3.54, 7.63], [7.08, 2.88, 8.56], [7.08, 0.72, 8.65], [3.54, 11.44, 10.75], [3.54, 3.56, 10.68], [1.77, 2.89, 11.7], [1.77, 0.71, 11.71], [1.77, 0.01, 13.75], [1.77, 3.57, 13.75], [0.0, 2.87, 14.77], [0.0, 0.7, 14.77], [3.54, 0.01, 16.82], [3.54, 3.57, 16.82], [1.77, 2.87, 17.84], [1.77, 0.7, 17.84], [1.77, 0.01, 19.88], [1.77, 3.57, 19.88], [0.0, 2.87, 20.91], [0.0, 0.7, 20.91], [3.54, 0.01, 22.95], [3.54, 3.57, 22.95], [1.77, 2.87, 23.97], [1.77, 0.7, 23.97], [1.79, 0.02, 26.0], [1.75, 3.57, 26.04], [7.06, 2.88, 27.03], [0.02, 0.72, 27.02], [3.57, 11.43, 29.08], [3.52, 3.58, 29.09], [1.71, 3.12, 30.17], [1.83, 0.76, 30.09], [1.77, 5.55, 7.92], [1.77, 9.26, 7.63], [7.08, 8.6, 8.56], [7.08, 6.45, 8.65], [3.54, 5.71, 10.75], [3.54, 9.28, 10.68], [1.77, 8.61, 11.7], [1.77, 6.44, 11.71], [1.77, 5.73, 13.75], [1.77, 9.29, 13.75], [0.0, 8.6, 14.77], [0.0, 6.43, 14.77], [3.54, 5.73, 16.82], [3.54, 9.29, 16.82], [1.77, 8.6, 17.84], [1.77, 6.43, 17.84], [1.77, 5.73, 19.88], [1.77, 9.29, 19.88], [0.0, 8.6, 20.91], [0.0, 6.43, 20.91], [3.54, 5.73, 22.95], [3.54, 9.29, 22.95], [1.77, 8.6, 23.97], [1.77, 6.43, 23.97], [1.79, 5.73, 26.02], [1.77, 9.3, 26.01], [7.08, 8.57, 26.96], [0.01, 6.41, 27.05], [3.71, 5.76, 29.17], [3.47, 9.27, 28.99], [1.74, 8.55, 30.02], [1.82, 6.35, 30.11], [5.31, 11.27, 7.92], [5.31, 3.54, 7.63], [3.54, 2.88, 8.56], [3.54, 0.72, 8.65], [7.08, 11.44, 10.75], [7.08, 3.56, 10.68], [5.31, 2.89, 11.7], [5.31, 0.71, 11.71], [5.31, 0.01, 13.75], [5.31, 3.57, 13.75], [3.54, 2.87, 14.77], [3.54, 0.7, 14.77], [7.08, 0.01, 16.82], [7.08, 3.57, 16.82], [5.31, 2.87, 17.84], [5.31, 0.7, 17.84], [5.31, 0.01, 19.88], [5.31, 3.57, 19.88], [3.54, 2.87, 20.91], [3.54, 0.7, 20.91], [7.08, 0.01, 22.95], [7.08, 3.57, 22.95], [5.31, 2.87, 23.97], [5.31, 0.7, 23.97], [5.31, 0.02, 26.0], [5.29, 3.56, 26.03], [3.52, 2.88, 27.02], [3.55, 0.71, 27.07], [0.07, 0.0, 29.02], [6.94, 3.56, 29.13], [5.17, 2.64, 30.07], [5.39, 0.46, 30.17], [5.31, 5.55, 7.92], [5.31, 9.26, 7.63], [3.54, 8.6, 8.56], [3.54, 6.45, 8.65], [7.08, 5.71, 10.75], [7.08, 9.28, 10.68], [5.31, 8.61, 11.7], [5.31, 6.44, 11.71], [5.31, 5.73, 13.75], [5.31, 9.29, 13.75], [3.54, 8.6, 14.77], [3.54, 6.43, 14.77], [7.08, 5.73, 16.82], [7.08, 9.29, 16.82], [5.31, 8.6, 17.84], [5.31, 6.43, 17.84], [5.31, 5.73, 19.88], [5.31, 9.29, 19.88], [3.54, 8.6, 20.91], [3.54, 6.43, 20.91], [7.08, 5.73, 22.95], [7.08, 9.29, 22.95], [5.31, 8.6, 23.97], [5.31, 6.43, 23.97], [5.31, 5.72, 26.0], [5.3, 9.3, 26.01], [3.53, 8.56, 26.96], [3.57, 6.4, 27.1], [7.02, 5.75, 29.08], [0.01, 9.29, 28.99], [5.27, 8.76, 30.0], [5.43, 6.6, 30.27], [2.51, 11.1, 42.54], [0.19, 1.55, 42.77], [4.84, 1.55, 42.77], [6.06, 11.09, 40.67], [3.73, 1.56, 40.68], [1.3, 1.56, 40.68], [2.52, 11.1, 38.64], [0.15, 1.56, 38.64], [4.88, 1.56, 38.64], [6.08, 11.09, 36.56], [3.72, 1.53, 36.62], [1.34, 1.51, 36.65], [2.62, 11.13, 34.55], [0.28, 1.5, 34.54], [4.93, 1.63, 34.55], [5.9, 11.32, 32.36], [3.68, 2.16, 32.61], [1.63, 0.95, 31.82], [2.51, 3.46, 42.54], [0.19, 5.37, 42.77], [4.84, 5.37, 42.77], [6.06, 3.46, 40.67], [3.73, 5.37, 40.68], [1.3, 5.38, 40.68], [2.52, 3.46, 38.64], [0.15, 5.37, 38.64], [4.88, 5.37, 38.64], [6.09, 3.46, 36.63], [3.72, 5.41, 36.63], [1.35, 5.43, 36.66], [2.49, 3.47, 34.89], [0.25, 5.4, 34.61], [4.89, 5.31, 34.56], [6.58, 3.51, 32.74], [3.75, 4.75, 32.59], [1.66, 5.67, 31.74], [2.51, 7.28, 42.54], [0.19, 9.19, 42.77], [4.84, 9.18, 42.77], [6.06, 7.28, 40.67], [3.73, 9.19, 40.68], [1.3, 9.19, 40.68], [2.52, 7.28, 38.64], [0.15, 9.19, 38.64], [4.88, 9.19, 38.64], [6.07, 7.29, 36.58], [3.7, 9.17, 36.55], [1.34, 9.19, 36.54], [2.56, 7.24, 34.45], [0.21, 9.17, 34.43], [4.94, 9.19, 34.51], [6.02, 7.05, 32.48], [3.81, 9.15, 32.47], [1.38, 9.49, 32.44]], "relaxed_positions_A": [[1.77, 11.27, 7.92], [1.77, 3.54, 7.63], [7.08, 2.88, 8.56], [7.08, 0.72, 8.65], [3.54, 11.44, 10.75], [3.54, 3.56, 10.68], [1.77, 2.89, 11.7], [1.77, 0.71, 11.71], [1.77, 0.01, 13.75], [1.77, 3.57, 13.75], [0.0, 2.87, 14.77], [0.0, 0.7, 14.77], [3.54, 0.01, 16.82], [3.54, 3.57, 16.82], [1.77, 2.87, 17.84], [1.77, 0.7, 17.84], [1.77, 0.01, 19.88], [1.77, 3.57, 19.88], [0.0, 2.87, 20.91], [0.0, 0.7, 20.91], [3.54, 0.01, 22.95], [3.54, 3.57, 22.95], [1.77, 2.87, 23.97], [1.77, 0.7, 23.97], [1.8, 0.02, 26.02], [1.75, 3.57, 26.02], [7.07, 2.89, 27.05], [0.03, 0.73, 27.02], [3.6, 11.44, 29.11], [3.49, 3.6, 29.09], [1.69, 3.15, 30.23], [1.84, 0.76, 30.07], [1.77, 5.55, 7.92], [1.77, 9.26, 7.63], [7.08, 8.6, 8.56], [7.08, 6.45, 8.65], [3.54, 5.71, 10.75], [3.54, 9.28, 10.68], [1.77, 8.61, 11.7], [1.77, 6.44, 11.71], [1.77, 5.73, 13.75], [1.77, 9.29, 13.75], [0.0, 8.6, 14.77], [0.0, 6.43, 14.77], [3.54, 5.73, 16.82], [3.54, 9.29, 16.82], [1.77, 8.6, 17.84], [1.77, 6.43, 17.84], [1.77, 5.73, 19.88], [1.77, 9.29, 19.88], [0.0, 8.6, 20.91], [0.0, 6.43, 20.91], [3.54, 5.73, 22.95], [3.54, 9.29, 22.95], [1.77, 8.6, 23.97], [1.77, 6.43, 23.97], [1.8, 5.73, 26.04], [1.78, 9.3, 25.99], [7.09, 8.58, 26.97], [0.01, 6.42, 27.04], [3.72, 5.77, 29.18], [3.51, 9.29, 28.98], [1.77, 8.57, 30.0], [1.83, 6.38, 30.1], [5.31, 11.27, 7.92], [5.31, 3.54, 7.63], [3.54, 2.88, 8.56], [3.54, 0.72, 8.65], [7.08, 11.44, 10.75], [7.08, 3.56, 10.68], [5.31, 2.89, 11.7], [5.31, 0.71, 11.71], [5.31, 0.01, 13.75], [5.31, 3.57, 13.75], [3.54, 2.87, 14.77], [3.54, 0.7, 14.77], [7.08, 0.01, 16.82], [7.08, 3.57, 16.82], [5.31, 2.87, 17.84], [5.31, 0.7, 17.84], [5.31, 0.01, 19.88], [5.31, 3.57, 19.88], [3.54, 2.87, 20.91], [3.54, 0.7, 20.91], [7.08, 0.01, 22.95], [7.08, 3.57, 22.95], [5.31, 2.87, 23.97], [5.31, 0.7, 23.97], [5.32, 0.03, 26.02], [5.29, 3.56, 26.02], [3.51, 2.89, 27.05], [3.56, 0.72, 27.07], [0.08, 0.02, 29.04], [6.94, 3.58, 29.11], [5.17, 2.68, 30.09], [5.42, 0.47, 30.2], [5.31, 5.55, 7.92], [5.31, 9.26, 7.63], [3.54, 8.6, 8.56], [3.54, 6.45, 8.65], [7.08, 5.71, 10.75], [7.08, 9.28, 10.68], [5.31, 8.61, 11.7], [5.31, 6.44, 11.71], [5.31, 5.73, 13.75], [5.31, 9.29, 13.75], [3.54, 8.6, 14.77], [3.54, 6.43, 14.77], [7.08, 5.73, 16.82], [7.08, 9.29, 16.82], [5.31, 8.6, 17.84], [5.31, 6.43, 17.84], [5.31, 5.73, 19.88], [5.31, 9.29, 19.88], [3.54, 8.6, 20.91], [3.54, 6.43, 20.91], [7.08, 5.73, 22.95], [7.08, 9.29, 22.95], [5.31, 8.6, 23.97], [5.31, 6.43, 23.97], [5.32, 5.72, 26.01], [5.32, 9.31, 25.99], [3.55, 8.57, 26.97], [3.58, 6.41, 27.09], [7.03, 5.76, 29.09], [0.03, 9.31, 28.98], [5.3, 8.79, 30.02], [5.44, 6.62, 30.25], [2.49, 11.09, 42.55], [0.17, 1.55, 42.78], [4.81, 1.55, 42.78], [6.03, 11.09, 40.69], [3.7, 1.55, 40.69], [1.27, 1.56, 40.69], [2.49, 11.09, 38.66], [0.12, 1.55, 38.66], [4.86, 1.55, 38.66], [6.04, 11.08, 36.6], [3.7, 1.51, 36.62], [1.3, 1.51, 36.65], [2.55, 11.1, 34.5], [0.26, 1.51, 34.53], [4.91, 1.56, 34.53], [5.93, 11.23, 32.4], [3.67, 2.13, 32.62], [1.67, 0.97, 31.81], [2.49, 3.46, 42.55], [0.17, 5.37, 42.78], [4.81, 5.36, 42.78], [6.03, 3.46, 40.69], [3.7, 5.37, 40.69], [1.27, 5.37, 40.69], [2.49, 3.46, 38.66], [0.12, 5.37, 38.66], [4.86, 5.37, 38.66], [6.05, 3.45, 36.65], [3.69, 5.42, 36.64], [1.31, 5.41, 36.67], [2.51, 3.46, 34.9], [0.24, 5.41, 34.61], [4.88, 5.37, 34.59], [6.44, 3.51, 32.76], [3.72, 4.85, 32.62], [1.64, 5.71, 31.74], [2.49, 7.28, 42.55], [0.17, 9.18, 42.78], [4.81, 9.18, 42.78], [6.03, 7.27, 40.69], [3.7, 9.18, 40.69], [1.27, 9.19, 40.69], [2.49, 7.28, 38.66], [0.12, 9.18, 38.66], [4.86, 9.19, 38.66], [6.05, 7.29, 36.64], [3.67, 9.18, 36.56], [1.31, 9.18, 36.55], [2.53, 7.25, 34.49], [0.16, 9.17, 34.48], [4.92, 9.17, 34.51], [6.01, 7.08, 32.48], [3.75, 9.15, 32.49], [1.31, 9.29, 32.47]], "largest_force_eV_per_A": 0.04}, "notes_on_the_results": {"known_limit": "The crystals have begun to react or mix, which the values include, where atoms have lost at least half of their shortest bonds to their own crystal and are bonded to the other: 2 Si of YSi₂ (from Si to N). Against measurements of liquid metals on crystals with a gap, this method's works of separation did worse than predicting no change. They are those of ideal, clean faces, and can be many times the measured ones, above all on diamond, SiC and nitrides.", "warnings": ["r²SCAN all but closes InN's gap, so its edges are less sure.", "The Fermi level has reached r²SCAN's own conduction band, whose carriers hold it back, so the barriers are less sure. The edges are read just behind the relaxed atoms.", "A negative barrier's size isn't reliable, since the edges were corrected after the charge had settled, and the k-mesh misses the band's extremum. It means that there is little or no barrier, and that the other is about the gap."]}, "run_times": ["structure search with the learned potential PET-MAD and D3 (182 atoms): 249 s on 16 vCPUs (AMD EPYC).", "r²SCAN+rVV10 potentials and edges of a bulk crystal in our DFT code (4 atoms): 4 s on 16 vCPUs (AMD EPYC).", "HSE06 band edges of a bulk crystal in our DFT code (4 atoms): 6 s on 16 vCPUs (AMD EPYC).", "r²SCAN+rVV10 relaxation of a slab in our DFT code, 3 runs (54 to 182 atoms): 25 to 240 s each on 16 vCPUs (AMD EPYC).", "r²SCAN+rVV10 single point of a slab in our DFT code (182 atoms): 449 s on 60 vCPUs (Intel Xeon).", "r²SCAN+rVV10 single point of a slab in our DFT code, 2 runs (54 to 128 atoms): 74 to 245 s each on 16 vCPUs (AMD EPYC, Intel Xeon)."]}